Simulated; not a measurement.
{"formula": "Y6Pd13Ga4", "space_group": "Im-3m", "property": "orbital make-up of the electronic states", "method": {"name": "r²SCAN, with Löwdin's projections of the states", "program": "our DFT code", "known_error": "In our tests on 61 crystals, our DFT code and VASP agreed within 0.05 eV on a centre and 1 point on a share nine times in ten, but another choice of orbitals often changes a share by 10 to 60% of itself, and typically moves a centre by 0.1 eV, or by 0.3 for an early metal's d and 0.7 for a metal's p."}, "notes": ["Our DFT code projects the states on free atoms' orbitals, made orthogonal by Löwdin's method, and our own script averages over energy, so counts and shares are approximate.", "A shell's centre is the mean energy of the middle 80% of its filled states, over all its element's atoms, and its marks are the means around their 10% and 90% points. Its count includes its share of the bonds, so a formally empty shell has one too.", "Energies are from the Fermi level, and states are counted down to −12 eV, or −17 for Y 4d, Ga 4s and Ga 4p. A shell may have gaps between its marks, so its centre is a mean and needn't be a level. Weight in a distant band can pull a mark far out, and the centre too.", "Densities of states are of both spins, and are converged to about 5%, except beside narrow peaks and in dips. Those at the Fermi level are averaged over about 0.1 eV, so beside a steep edge they take in its tail.", "The rest of the states lies in shells that aren't named, such as most elements' outer s, or in no orbital, as between the atoms. Most metals' empty p shells aren't projected on, so their neighbours' counts and shares take in part of that weight.", "The d shell of Y is wide enough to take in part of the neighbours' states, so its weight in the filled states and at the Fermi level can be too high."], "structure": {"cell": {"a": 9.476}, "sites": [["Y", "12e", 0.301, 0, 0], ["Pd", "2a", 0, 0, 0], ["Pd", "24h", 0, 0.3259, 0.3259], ["Ga", "8c", 0.25, 0.25, 0.25]], "relaxed_in": "r²SCAN", "starting_structure": "a guess, made by putting other elements into another crystal's structure, and relaxing or resizing it with learned potentials"}, "values": {"filled_shells": {"Y 4d": {"electrons_per_atom": 1.9, "centre_eV": -2.75, "lower_mark_eV": -5.5, "upper_mark_eV": -0.4}, "Pd 4d": {"electrons_per_atom": 9.3, "centre_eV": -3.5, "lower_mark_eV": -4.9, "upper_mark_eV": -2.0}, "Ga 4s": {"electrons_per_atom": 1.2, "centre_eV": -7.11, "lower_mark_eV": -8.5, "upper_mark_eV": -2.0}, "Ga 4p": {"electrons_per_atom": 2.2, "centre_eV": -3.42, "lower_mark_eV": -5.5, "upper_mark_eV": -0.6}}, "states_at_the_fermi_level_per_eV_per_atom": 0.41, "mean_states_per_eV_per_atom_in_ranges_from_the_fermi_level": {"−1.5 to 0 eV": 0.36, "−0.3 to 0 eV": 0.33, "0 to 0.3 eV": 0.54, "0 to 1.5 eV": 0.57}, "shares_at_the_fermi_level_percent": {"Y 4d": 37, "Ga 4p": 25, "Pd 4d": 21, "Ga 4s": 2, "the rest": 16}, "states_at_the_fermi_level_per_eV_per_atom_of_its_element": {"Y 4d": 0.57, "Pd 4d": 0.15, "Ga 4s": 0.039, "Ga 4p": 0.59}}, "ground_state": {"method": "r²SCAN", "program": "our DFT code", "energy_above_hull_meV_per_atom": 12, "magnetic_order": "none"}, "notes_on_the_results": {"notes": ["Within 1.5 eV of the Fermi level the density of states, per eV and atom and averaged over about 0.1 eV, is highest (1.07) at +0.70 eV. It stays above half of that from +0.38 to +0.93 eV. Within 1.5 eV of the Fermi level it is lowest (0.17) at +1.30 eV."]}, "run_times": {"this_property": ["Our DFT code, r²SCAN single point with density of states (23 atoms, 6×6×6 k-mesh, 10×10×10 k-mesh for the density of states): 67 s on 16 vCPUs (Intel Xeon)."]}}